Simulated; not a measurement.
{"formula": "Cs4P3", "space_group": "Cmcm", "property": "band gap", "method": {"name": "HSE06, without phonons or spin–orbit coupling", "program": "dft", "known_error": "We have no test on such magnets, and in our tests on 44 magnetic insulators of 3d metals HSE06 missed the measured gap by 0.7 eV on average."}, "notes": ["HSE06's band edges were sought on its k-mesh, at points where the ground state's bands lie at or near their edges, and where its own levels pointed to a narrower gap. So a place that symmetry doesn't fix is usually taken from those bands, and is only rough.", "Coordinates of k are in the reciprocal axes of the conventional cell.", "The remaining notes are on the crystal's structure and ground state.", "r²SCAN+rVV10 can choose the wrong magnetic order, or give one to a crystal that really has none."], "values": {"band_gap_eV": 0.85, "gap_type": "indirect", "valence_top_at": "zone-boundary point k = (0, 1, 0.5)", "conduction_bottom_at": "zone-boundary point k = (0.5, 0.5, 0.5)", "least_direct_gap_eV": 1.01, "least_direct_gap_at": "near k = (0.28, 0.03, 0.05)", "sizes_of_the_largest_moments_within_atomic_spheres_μB": {"P": 0.13}}, "structure": {"cell": {"a": 5.536, "b": 12.06, "c": 15.305}, "sites": [["Cs", "4a", 0, 0, 0], ["Cs", "4c", 0, 0.0207, 0.25], ["Cs", "8f", 0, 0.3134, 0.1145], ["P", "4c", 0, 0.7159, 0.25], ["P", "8f", 0, 0.3739, 0.6264]], "relaxed_in": "r²SCAN+rVV10", "starting_structure": "a guess, made by putting other elements into another crystal's structure, and relaxing or resizing it with learned potentials"}, "ground_state": {"method": "r²SCAN+rVV10", "program": "dft", "energy_above_hull_meV_per_atom": 1, "band_gap_eV": 0.45, "magnetic_order": "antiferromagnetic"}, "run_times": {"this_property": ["HSE06 single point with band energies (14 atoms, 24 k-points, bands at 6 k-points, spin-polarised): 52 s on 32 vCPUs (Intel Xeon)."]}}